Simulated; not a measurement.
{"series": "Wet etching by HO₂⁻, as an oxidant, with 2 further water molecules: Si–SiH₃, with H or SiH₃ on the centre", "what_changes": "the number of SiH₃ groups on the centre", "about": "These values are gathered from the members' own records, and the series may have further members that aren't given here. A pair of members is compared in the methods that have both. The methods disagree on it if two put it in opposite orders, each by more than any stated margin, and it's otherwise too close to tell if one is within that margin. Signs are counted likewise. A percentage is null where the mean size is within the margin. Agreement between methods doesn't show that they're right.", "quantities": [{"quantity": "the free-energy barrier at 25 °C, in kJ/mol, as the largest rise from the separate reactants, their complex or an intermediate", "methods_and_checks": ["Each cluster is a free molecule, whose name gives the bond that breaks after a dash, or as atoms 1 and 2 of its SMILES, and one step's rate isn't a film's etch rate. The functionals' values are def2-TZVPD single points by PySCF 2.15.1, in SMD water unless another continuum is named, on B3LYP-D4's structures, which a learned potential proposed, and with B3LYP-D4's vibrations. Any CCSD(T) is Psi4 1.11's DLPNO, with MP2's correction to the basis limit and ωB97M-V's solvation. The separate reactants are the cluster alone, and the etchant with its waters, each at 1 mol/L but for water, which is pure. Every method's barrier is along the path whose top is the lowest found by ωB97M-V, though it may start from a minimum beside that path, and every method's highest free energy is on that same path, which needn't be the lowest by the other methods. These calculations missed their check against measurements. ωB97M-V's barriers are 13 kJ/mol (17%) off on average for molecules in water, and order 49 of 53 clearly different pairs rightly, but its differences are about as far off as the measured ones are large. Against films' etch rates it's 27 kJ/mol (30%) off for Si, Ge and their compounds, and 44 (54%) too low for metals' oxides. It orders only 24 of 35 clear pairs of films rightly, and wrongly makes nitride faster than silica in dilute HF, and Ge slower than Si in H₂O₂.", "In our oxidations by peroxides, ωB97M-V is on average 14 kJ/mol (about 12% of the barrier) above CCSD(T) at 100 highest saddles whose O–O is over 1.7 Å, by up to 49, but on average level with it at 292 shorter ones. So a barrier with a long O–O is probably too high, and its choice between two mechanisms with unlike O–O lengths is unreliable.", "The products' complex is the lowest oxidised form that was found, which may lie further steps beyond the last saddle."], "members": [{"member": "SiH₃–SiH₃", "note": "Oxidation in several steps.", "ωB97M-V": 57.2, "PBE0-D3(BJ)": 50.1, "r²SCAN-D4": 29.3, "LC-ωPBE-D3(BJ)": 85.2, "CCSD(T)": 48.9, "ωB97M-V in C-PCM": 46.9}, {"member": "SiH₂(SiH₃)–SiH₃", "note": "Oxidation in several steps. Its record lists a doubt.", "ωB97M-V": 57.7, "PBE0-D3(BJ)": 51.3, "r²SCAN-D4": 32.4, "LC-ωPBE-D3(BJ)": 86.5, "CCSD(T)": 49.3, "ωB97M-V in C-PCM": 46.5}, {"member": "SiH(SiH₃)₂–SiH₃", "note": "Oxidation in several steps.", "ωB97M-V": 55.3, "PBE0-D3(BJ)": 50.3, "r²SCAN-D4": 34.5, "LC-ωPBE-D3(BJ)": 85.0, "CCSD(T)": 47.5, "ωB97M-V in C-PCM": 44.1}], "agreement": {"margin": 4.0, "all methods": {"on_each_member's_sign": {"agree": 3, "disagree": 0}, "on_each_pair's_order": {"agree": 0, "disagree": 0, "too_close_to_tell": 3}}, "PBE0-D3(BJ) against ωB97M-V": {"on_each_member's_sign": {"agree": 3, "disagree": 0}, "on_each_pair's_order": {"agree": 0, "disagree": 0, "too_close_to_tell": 3}, "mean_difference": -6.17, "mean_absolute_difference_as_percent_of_the_mean_size": 10.9, "mean_absolute_difference_in_changes_between_members_as_percent_of_their_mean_size": null}, "r²SCAN-D4 against ωB97M-V": {"on_each_member's_sign": {"agree": 3, "disagree": 0}, "on_each_pair's_order": {"agree": 0, "disagree": 0, "too_close_to_tell": 3}, "mean_difference": -24.7, "mean_absolute_difference_as_percent_of_the_mean_size": 43.5, "mean_absolute_difference_in_changes_between_members_as_percent_of_their_mean_size": null}, "LC-ωPBE-D3(BJ) against ωB97M-V": {"on_each_member's_sign": {"agree": 3, "disagree": 0}, "on_each_pair's_order": {"agree": 0, "disagree": 0, "too_close_to_tell": 3}, "mean_difference": 28.8, "mean_absolute_difference_as_percent_of_the_mean_size": 50.8, "mean_absolute_difference_in_changes_between_members_as_percent_of_their_mean_size": null}, "CCSD(T) against ωB97M-V": {"on_each_member's_sign": {"agree": 3, "disagree": 0}, "on_each_pair's_order": {"agree": 0, "disagree": 0, "too_close_to_tell": 3}, "mean_difference": -8.17, "mean_absolute_difference_as_percent_of_the_mean_size": 14.4, "mean_absolute_difference_in_changes_between_members_as_percent_of_their_mean_size": null}, "ωB97M-V in C-PCM against ωB97M-V": {"on_each_member's_sign": {"agree": 3, "disagree": 0}, "on_each_pair's_order": {"agree": 0, "disagree": 0, "too_close_to_tell": 3}, "mean_difference": -10.9, "mean_absolute_difference_as_percent_of_the_mean_size": 19.2, "mean_absolute_difference_in_changes_between_members_as_percent_of_their_mean_size": null}}}, {"quantity": "the path's highest free energy above the separate reactants at 25 °C, in kJ/mol", "methods_and_checks": ["Each cluster is a free molecule, whose name gives the bond that breaks after a dash, or as atoms 1 and 2 of its SMILES, and one step's rate isn't a film's etch rate. The functionals' values are def2-TZVPD single points by PySCF 2.15.1, in SMD water unless another continuum is named, on B3LYP-D4's structures, which a learned potential proposed, and with B3LYP-D4's vibrations. Any CCSD(T) is Psi4 1.11's DLPNO, with MP2's correction to the basis limit and ωB97M-V's solvation. The separate reactants are the cluster alone, and the etchant with its waters, each at 1 mol/L but for water, which is pure. Every method's barrier is along the path whose top is the lowest found by ωB97M-V, though it may start from a minimum beside that path, and every method's highest free energy is on that same path, which needn't be the lowest by the other methods. These calculations missed their check against measurements. ωB97M-V's barriers are 13 kJ/mol (17%) off on average for molecules in water, and order 49 of 53 clearly different pairs rightly, but its differences are about as far off as the measured ones are large. Against films' etch rates it's 27 kJ/mol (30%) off for Si, Ge and their compounds, and 44 (54%) too low for metals' oxides. It orders only 24 of 35 clear pairs of films rightly, and wrongly makes nitride faster than silica in dilute HF, and Ge slower than Si in H₂O₂.", "In our oxidations by peroxides, ωB97M-V is on average 14 kJ/mol (about 12% of the barrier) above CCSD(T) at 100 highest saddles whose O–O is over 1.7 Å, by up to 49, but on average level with it at 292 shorter ones. So a barrier with a long O–O is probably too high, and its choice between two mechanisms with unlike O–O lengths is unreliable.", "The products' complex is the lowest oxidised form that was found, which may lie further steps beyond the last saddle."], "members": [{"member": "SiH₃–SiH₃", "ωB97M-V": 57.2, "PBE0-D3(BJ)": 50.1, "r²SCAN-D4": 29.3, "LC-ωPBE-D3(BJ)": 85.2, "CCSD(T)": 48.9, "ωB97M-V in C-PCM": 46.9}, {"member": "SiH₂(SiH₃)–SiH₃", "ωB97M-V": 57.7, "PBE0-D3(BJ)": 51.3, "r²SCAN-D4": 32.4, "LC-ωPBE-D3(BJ)": 86.5, "CCSD(T)": 49.3, "ωB97M-V in C-PCM": 46.5}, {"member": "SiH(SiH₃)₂–SiH₃", "ωB97M-V": 55.3, "PBE0-D3(BJ)": 50.3, "r²SCAN-D4": 34.5, "LC-ωPBE-D3(BJ)": 85.0, "CCSD(T)": 47.5, "ωB97M-V in C-PCM": 44.1}], "agreement": {"margin": 4.0, "all methods": {"on_each_member's_sign": {"agree": 3, "disagree": 0}, "on_each_pair's_order": {"agree": 0, "disagree": 0, "too_close_to_tell": 3}}, "PBE0-D3(BJ) against ωB97M-V": {"on_each_member's_sign": {"agree": 3, "disagree": 0}, "on_each_pair's_order": {"agree": 0, "disagree": 0, "too_close_to_tell": 3}, "mean_difference": -6.17, "mean_absolute_difference_as_percent_of_the_mean_size": 10.9, "mean_absolute_difference_in_changes_between_members_as_percent_of_their_mean_size": null}, "r²SCAN-D4 against ωB97M-V": {"on_each_member's_sign": {"agree": 3, "disagree": 0}, "on_each_pair's_order": {"agree": 0, "disagree": 0, "too_close_to_tell": 3}, "mean_difference": -24.7, "mean_absolute_difference_as_percent_of_the_mean_size": 43.5, "mean_absolute_difference_in_changes_between_members_as_percent_of_their_mean_size": null}, "LC-ωPBE-D3(BJ) against ωB97M-V": {"on_each_member's_sign": {"agree": 3, "disagree": 0}, "on_each_pair's_order": {"agree": 0, "disagree": 0, "too_close_to_tell": 3}, "mean_difference": 28.8, "mean_absolute_difference_as_percent_of_the_mean_size": 50.8, "mean_absolute_difference_in_changes_between_members_as_percent_of_their_mean_size": null}, "CCSD(T) against ωB97M-V": {"on_each_member's_sign": {"agree": 3, "disagree": 0}, "on_each_pair's_order": {"agree": 0, "disagree": 0, "too_close_to_tell": 3}, "mean_difference": -8.17, "mean_absolute_difference_as_percent_of_the_mean_size": 14.4, "mean_absolute_difference_in_changes_between_members_as_percent_of_their_mean_size": null}, "ωB97M-V in C-PCM against ωB97M-V": {"on_each_member's_sign": {"agree": 3, "disagree": 0}, "on_each_pair's_order": {"agree": 0, "disagree": 0, "too_close_to_tell": 3}, "mean_difference": -10.9, "mean_absolute_difference_as_percent_of_the_mean_size": 19.2, "mean_absolute_difference_in_changes_between_members_as_percent_of_their_mean_size": null}}}]}